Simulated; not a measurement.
{"series": "The (110) films of Al3Sc (L12) with both faces ending in Al, with H on the upper face", "what_changes": "the thickness", "about": "These values are gathered from the members' own records, and the series may have further members that aren't given here. A pair of members is compared in the methods that have both. The methods disagree on it if two put it in opposite orders, each by more than any stated margin, and it's otherwise too close to tell if one is within that margin. Signs are counted likewise. A percentage is null where the mean size is within the margin. Agreement between methods doesn't show that they're right.", "quantities": [{"quantity": "the ballistic conductance per area along [001], in 1/(fΩ m²)", "methods_and_checks": ["Plane-wave DFT in VASP, for perfect, free-standing cuts through the crystal, relaxed in r²SCAN, and scaled to each other method's lattice. The cover has one atom in each repeat of the bare film, or 4.2 per nm². It's perfectly ordered, so it changes the bands but scatters nothing. Its atoms lie 4.1 Å apart, in rows that are 5.8 Å apart and run at 0° to [001] and 90° to [1-10]. Sizes are nominal. The ballistic conductance counts the open channels at 300 K, and isn't a resistivity. It hasn't been checked against measurements."], "members": [{"member": "0.72 nm, of Al8Sc2H", "r²SCAN": 0.677, "PBEsol": 0.702, "RPBE": 0.698}, {"member": "1.30 nm, of Al14Sc4H", "r²SCAN": 0.556, "PBEsol": 0.582, "RPBE": 0.557}], "agreement": {"margin": 0.02, "all methods": {"on_each_member's_sign": {"agree": 2, "disagree": 0}, "on_each_pair's_order": {"agree": 1, "disagree": 0}}, "PBEsol against r²SCAN": {"on_each_member's_sign": {"agree": 2, "disagree": 0}, "on_each_pair's_order": {"agree": 1, "disagree": 0}, "mean_difference": 0.0255, "mean_absolute_difference_as_percent_of_the_mean_size": 4.1, "mean_absolute_difference_in_changes_between_members_as_percent_of_their_mean_size": 0.8}, "RPBE against r²SCAN": {"on_each_member's_sign": {"agree": 2, "disagree": 0}, "on_each_pair's_order": {"agree": 1, "disagree": 0}, "mean_difference": 0.011, "mean_absolute_difference_as_percent_of_the_mean_size": 1.8, "mean_absolute_difference_in_changes_between_members_as_percent_of_their_mean_size": 16.5}}}, {"quantity": "the ballistic conductance per area along [1-10], in 1/(fΩ m²)", "methods_and_checks": ["Plane-wave DFT in VASP, for perfect, free-standing cuts through the crystal, relaxed in r²SCAN, and scaled to each other method's lattice. The cover has one atom in each repeat of the bare film, or 4.2 per nm². It's perfectly ordered, so it changes the bands but scatters nothing. Its atoms lie 4.1 Å apart, in rows that are 5.8 Å apart and run at 0° to [001] and 90° to [1-10]. Sizes are nominal. The ballistic conductance counts the open channels at 300 K, and isn't a resistivity. It hasn't been checked against measurements."], "members": [{"member": "0.72 nm, of Al8Sc2H", "r²SCAN": 0.551, "PBEsol": 0.573, "RPBE": 0.585}, {"member": "1.30 nm, of Al14Sc4H", "r²SCAN": 0.473, "PBEsol": 0.471, "RPBE": 0.46}], "agreement": {"margin": 0.02, "all methods": {"on_each_member's_sign": {"agree": 2, "disagree": 0}, "on_each_pair's_order": {"agree": 1, "disagree": 0}}, "PBEsol against r²SCAN": {"on_each_member's_sign": {"agree": 2, "disagree": 0}, "on_each_pair's_order": {"agree": 1, "disagree": 0}, "mean_difference": 0.01, "mean_absolute_difference_as_percent_of_the_mean_size": 2.3, "mean_absolute_difference_in_changes_between_members_as_percent_of_their_mean_size": 30.8}, "RPBE against r²SCAN": {"on_each_member's_sign": {"agree": 2, "disagree": 0}, "on_each_pair's_order": {"agree": 1, "disagree": 0}, "mean_difference": 0.0105, "mean_absolute_difference_as_percent_of_the_mean_size": 4.6, "mean_absolute_difference_in_changes_between_members_as_percent_of_their_mean_size": 60.3}}}, {"quantity": "the adsorption energy over half a molecule, in eV", "methods_and_checks": ["Plane-wave DFT in VASP, for perfect, free-standing cuts through the crystal, relaxed in r²SCAN, and scaled to each other method's lattice. The cover has one atom in each repeat of the bare film, or 4.2 per nm². It's perfectly ordered, so it changes the bands but scatters nothing. Its atoms lie 4.1 Å apart, in rows that are 5.8 Å apart and run at 0° to [001] and 90° to [1-10]. Sizes are nominal. The ballistic conductance counts the open channels at 300 K, and isn't a resistivity. It hasn't been checked against measurements."], "members": [{"member": "0.72 nm, of Al8Sc2H", "r²SCAN": -0.32, "PBEsol": -0.37, "RPBE": -0.19}, {"member": "1.30 nm, of Al14Sc4H", "r²SCAN": -0.22, "PBEsol": -0.27, "RPBE": -0.09}], "agreement": {"margin": 0.03, "all methods": {"on_each_member's_sign": {"agree": 2, "disagree": 0}, "on_each_pair's_order": {"agree": 1, "disagree": 0}}, "PBEsol against r²SCAN": {"on_each_member's_sign": {"agree": 2, "disagree": 0}, "on_each_pair's_order": {"agree": 1, "disagree": 0}, "mean_difference": -0.05, "mean_absolute_difference_as_percent_of_the_mean_size": 18.5, "mean_absolute_difference_in_changes_between_members_as_percent_of_their_mean_size": 0.0}, "RPBE against r²SCAN": {"on_each_member's_sign": {"agree": 2, "disagree": 0}, "on_each_pair's_order": {"agree": 1, "disagree": 0}, "mean_difference": 0.13, "mean_absolute_difference_as_percent_of_the_mean_size": 48.1, "mean_absolute_difference_in_changes_between_members_as_percent_of_their_mean_size": 0.0}}}]}